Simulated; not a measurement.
{"material": "Fm-3m Pd(111) on C2/m GaTe(20-1)", "family": "metals on semiconductors and insulators", "design": {"substrate": "GaTe", "film": "Pd", "fit": 1}, "method": "One abrupt interface between two stoichiometric slabs in vacuum, at 0 K, with the film strained to the substrate. Indices are on the axes of each space group's standard setting. Each crystal was relaxed beforehand in r²SCAN+rVV10 in VASP. The learned potential PET-MAD ranked its faces and endings, and with D3 chose the arrangement, and but for magnetic metals and some other magnets set the film's thinning and inner displacements and each slab's far face, which DFT holds as they are. r²SCAN+rVV10 in our DFT code (PAW, 480 eV, dipole correction) relaxed up to 6 Å on each side of the interface, and the same atoms of each slab alone, for up to three pairs of endings. The values are those of the pair with the highest work of separation less the cost of its two cuts, which is the potential's less what the bare slabs gain in DFT. Band edges are those of the unstrained bulk crystals in HSE06, plus any spin–orbit shift from r²SCAN in VASP, lined up by the atoms' potentials in each slab's middle, and followed to the interface along any field there.", "check_against_measurements": {"summary": "The barriers were compared with published measurements on 249 pairs, whatever face was measured and with a pair's two barriers related by its measured gap, and were 0.45 eV off for electrons and 0.53 for holes (root mean square), with the largest misses on wide gaps. Their differences between two substrates under one metal beat predicting none, though for electrons only narrowly without the gaps of over 5 eV, but those between two metals on one substrate didn't: they were 0.44 eV off against 0.38, though 70% of those measured at 0.2 eV or more had the right sign. The works were compared with those of 62 pairs, mostly from liquid drops on ceramics or glass and then raised by 28% (the median by which the solid metals' calculated surface energies exceed their liquids' measured surface tensions), and were 0.76 J/m² too high on average, most of all on nitrides, SiC and diamond, and their differences were worse than predicting none (1.04 against 0.54 J/m²). The dipole is unchecked. Where two metals' barriers were calculated to differ by 0.65 eV or more, the measured difference was typically a third of that, so a ranking of metals is the calculation's, and may not hold in real contacts. The 25 electron barriers that were calculated at 0.6 eV or less, with 1.5 eV or more for holes, were 0.5 eV too low on average. About a fifth of the library was added after this comparison: most of its magnets, ordered alloys and semimetals, every crystal of over 24 atoms, and those with Pr, Nd or a noble gas. Eleven electron barriers with those metals, seven of them Cr's, were then 0.77 eV off, or 0.43 without Cr on BN, which was 2.2 eV too low. Three more were stopped unfinished.", "properties": {"electron barrier": {"bar": "missed, with an error in a change of substrate of 0.63 eV, against a bar of 0.40 and 1.31 for predicting no change", "least_change_taken_as_resolved": "0.65 eV"}, "hole barrier": {"bar": "missed, with an error in a change of substrate of 0.80 eV, against a bar of 0.40 and 1.71 for predicting no change", "least_change_taken_as_resolved": "0.8 eV"}}, "failed": {"a barrier's change between two metals on one substrate": "an error of 0.44 eV, against a bar of 0.40 and 0.38 for predicting no change", "work of separation": "an error in a change of 1.04 J/m², against a bar of 0.45 and 0.54 for predicting no change"}}, "known_limit": "Against measurements of liquid metals on crystals with a gap, this method's works of separation did worse than predicting no change. They are those of ideal, clean faces, and can be many times the measured ones, above all on diamond, SiC and nitrides. Our DFT code often warns that a k-mesh, which is shifted off Γ, lacks the crystal's symmetry. For 107 bulk crystals with that warning, the HSE06 gaps were within 0.1 eV of VASP's. Its effect on the slabs is untested.", "warnings": ["Nothing tests how far the two crystals would react in time, or whether this interface could be grown. Other faces, endings or oxygen contents can give very different values."], "substrate": {"formula": "GaTe", "space_group": "C2/m", "lattice_lengths_A": [17.613, 4.071, 10.493], "face": "(20-1)", "cells_in_the_ending": 1, "outer_planes_before_relaxing": "Te, Te₂ at 0.8 Å, Ga₂ at 1.5 Å, Ga at 2.4 Å", "on_the_relaxed_bare_face": "each element's outermost atom lies at a depth of 0.0 Å for Te and 1.3 Å for Ga", "hse06_gap_eV": 1.65, "r2scan_rvv10_gap_without_spin_orbit_coupling_eV": 1.33, "spin_orbit_coupling_included": true, "bare_ionisation_energy_eV": 5.04, "bare_electron_affinity_eV": 3.39}, "film": {"formula": "Pd", "space_group": "Fm-3m", "lattice_lengths_A": [3.897, 3.897, 3.897], "face": "(111)", "cells_in_the_ending": 1, "outer_planes_before_relaxing": "Pd, Pd at 2.3 Å", "note": "The lattice lengths are the unstrained crystal's, and the bare levels the strained film's.", "bare_work_function_eV": 5.37}, "fit": "15 cells of Pd(111) on 2 of GaTe(20-1), with [01-1] along [010], in 96.4 Å² and 162 atoms; the film is strained by +1.8% and −4.0% in the plane and +1.3% along its normal", "values": {"electron_barrier_eV": 0.95, "hole_barrier_eV": 0.7, "work_of_separation_J_per_m2": 1.21, "shortest_distance_across_A": 2.57, "interface_dipole_eV": 1.02}, "standard_errors": {}, "definitions": {"electron_barrier_eV": "The substrate's conduction edge less the Fermi level.", "hole_barrier_eV": "The Fermi level less the substrate's valence edge.", "work_of_separation_J_per_m2": "The energy to part the interface into two relaxed slabs, with the film still strained.", "shortest_distance_across_A": "The shortest distance between an atom of the substrate and one of the film.", "interface_dipole_eV": "How far joining raises the film's levels against the substrate's, from where a common vacuum level puts them."}, "search": ["the learned potential PET-MAD, with D3's dispersion, relaxed 32 placings, and has a work of separation of 1.15 J/m² for this one", "GaTe ends, before relaxing and in one cell of its face, in Te, Te₂ at 0.8 Å, Ga₂ at 1.5 Å, Ga at 2.4 Å"], "other_endings": [], "bonding": "shortest distance across 2.57 Å (Pd–Te, the film's atom first); contacts within 1.17 times their covalent radii and 0.7 Å of both atoms' shortest: Pd–Te 14.5 per nm² at 2.57–3.15 Å", "structure": {"cell_A": [[-8.142, 0.0, 0.0], [2.036, -11.842, 0.0], [0.0, 0.0, 48.0]], "symbols": "Te Te Te Ga Ga Ga Ga Ga Ga Te Te Te Te Te Te Ga Ga Ga Ga Ga Ga Te Te Te Te Te Te Ga Ga Ga Ga Ga Ga Te Te Te Te Te Te Ga Ga Ga Ga Ga Ga Te Te Te Te Te Te Ga Ga Ga Ga Ga Ga Te Te Te Te Te Te Ga Ga Ga Ga Ga Ga Te Te Te Pd Pd Pd Pd Pd Pd Pd Pd Pd Pd Pd Pd Pd Pd Pd Pd Pd Pd Pd Pd Pd Pd Pd Pd Pd Pd Pd Pd Pd Pd Pd Pd Pd Pd Pd Pd Pd Pd Pd Pd Pd Pd Pd Pd Pd Pd Pd Pd Pd Pd Pd Pd Pd Pd Pd Pd Pd Pd Pd Pd Pd Pd Pd Pd Pd Pd Pd Pd Pd Pd Pd Pd Pd Pd Pd Pd Pd Pd Pd Pd Pd Pd Pd Pd Pd Pd Pd Pd Pd Pd", "substrate_atoms": 72, "positions_from_the_learned_potential_A": [[-6.11, -2.72, 7.2], [-6.11, -10.89, 7.92], [-0.0, -6.37, 8.03], [-0.0, -1.63, 8.55], [-6.11, -4.82, 8.81], [-0.01, -10.27, 9.55], [-0.0, -7.94, 10.22], [0.0, -1.55, 10.96], [-6.11, -4.72, 11.23], [-6.11, -0.01, 11.73], [-6.11, -7.31, 11.85], [-0.0, -3.64, 12.58], [-6.11, -10.0, 14.74], [-0.0, -6.33, 15.47], [-6.11, -1.79, 15.59], [-0.0, -8.92, 16.08], [0.0, -0.24, 16.36], [-6.11, -5.72, 17.1], [-6.11, -3.38, 17.76], [-0.0, -8.85, 18.5], [0.0, -0.17, 18.78], [-6.11, -7.3, 19.27], [-0.0, -2.76, 19.39], [-0.0, -10.94, 20.12], [0.0, -5.45, 22.28], [-6.11, -1.78, 23.01], [-6.11, -9.17, 23.04], [-6.1, -4.37, 23.63], [0.02, -7.62, 23.85], [-0.01, -1.16, 24.63], [-6.12, -10.68, 25.29], [-6.08, -4.13, 26.05], [0.05, -7.65, 26.28], [-0.01, -2.68, 26.88], [0.04, -10.19, 27.1], [-6.06, -6.39, 27.43], [-2.04, -2.72, 7.2], [-2.04, -10.89, 7.92], [-4.07, -6.37, 8.03], [-4.07, -1.63, 8.55], [-2.04, -4.82, 8.81], [-4.08, -10.27, 9.55], [-4.07, -7.94, 10.22], [-4.07, -1.55, 10.96], [-2.04, -4.72, 11.23], [-2.04, -0.01, 11.73], [-2.04, -7.31, 11.85], [-4.07, -3.64, 12.58], [-2.04, -10.0, 14.74], [-4.07, -6.33, 15.47], [-2.04, -1.79, 15.59], [-4.07, -8.92, 16.08], [-4.07, -0.24, 16.36], [-2.04, -5.72, 17.1], [-2.04, -3.38, 17.76], [-4.07, -8.85, 18.5], [-4.07, -0.17, 18.78], [-2.04, -7.3, 19.27], [-4.07, -2.76, 19.39], [-4.07, -10.94, 20.12], [-4.07, -5.45, 22.28], [-2.04, -1.78, 23.01], [-2.01, -9.17, 23.06], [-2.05, -4.37, 23.64], [-4.06, -7.63, 23.77], [-4.06, -1.17, 24.66], [-1.97, -10.68, 25.32], [-2.1, -4.13, 26.06], [-4.06, -7.59, 26.17], [-4.1, -2.61, 27.02], [-4.06, -10.14, 26.93], [-2.02, -6.43, 27.38], [-5.09, -5.84, 40.8], [-5.28, -4.29, 38.52], [-5.46, -2.73, 36.27], [-5.37, -5.91, 34.04], [-5.54, -4.35, 31.78], [-4.22, -5.18, 29.51], [-6.59, -3.47, 40.8], [-6.78, -1.92, 38.52], [-6.96, -0.37, 36.27], [-6.87, -3.54, 34.02], [-7.02, -2.0, 31.73], [-5.69, -2.8, 29.4], [-4.82, -10.58, 40.8], [-5.01, -9.02, 38.52], [-5.19, -7.47, 36.27], [-5.09, -10.67, 34.01], [-5.26, -9.13, 31.77], [-3.93, -9.95, 29.49], [-6.32, -8.21, 40.8], [-6.5, -6.66, 38.52], [-6.68, -5.1, 36.27], [-6.58, -8.3, 34.03], [-6.77, -6.73, 31.81], [-5.42, -7.6, 29.6], [0.33, -5.84, 40.8], [0.15, -4.29, 38.52], [-0.04, -2.73, 36.27], [0.06, -5.91, 34.04], [-0.12, -4.35, 31.77], [-6.95, -5.14, 29.55], [-1.16, -3.47, 40.8], [-1.35, -1.92, 38.52], [-1.53, -0.37, 36.27], [-1.44, -3.54, 34.02], [-1.6, -1.99, 31.72], [-0.27, -2.78, 29.45], [0.06, -1.1, 40.8], [1.91, -11.39, 38.52], [-6.41, -9.84, 36.27], [-0.21, -1.18, 34.0], [1.67, -11.49, 31.72], [-7.18, -0.45, 29.39], [0.61, -10.58, 40.8], [0.42, -9.02, 38.52], [0.24, -7.47, 36.27], [0.35, -10.67, 34.0], [0.18, -9.11, 31.75], [1.5, -9.94, 29.41], [-0.89, -8.21, 40.8], [-1.08, -6.66, 38.52], [-1.26, -5.1, 36.27], [-1.15, -8.3, 34.02], [-1.32, -6.74, 31.81], [0.0, -7.55, 29.45], [-2.38, -5.84, 40.8], [-2.57, -4.29, 38.52], [-2.75, -2.73, 36.27], [-2.65, -5.91, 34.04], [-2.84, -4.35, 31.78], [-1.5, -5.14, 29.56], [-3.87, -3.47, 40.8], [-4.06, -1.92, 38.52], [-4.24, -0.37, 36.27], [-4.15, -3.54, 34.03], [-4.32, -1.99, 31.74], [-2.98, -2.81, 29.44], [-2.65, -1.1, 40.8], [-0.8, -11.39, 38.52], [-0.99, -9.84, 36.27], [-2.92, -1.18, 34.01], [-1.04, -11.48, 31.73], [-1.76, -0.44, 29.38], [-2.11, -10.58, 40.8], [-2.3, -9.02, 38.52], [-2.48, -7.47, 36.27], [-2.37, -10.67, 34.01], [-2.54, -9.13, 31.77], [-1.23, -9.92, 29.44], [-3.6, -8.21, 40.8], [-3.79, -6.66, 38.52], [-3.97, -5.1, 36.27], [-3.86, -8.3, 34.03], [-4.04, -6.73, 31.82], [-2.72, -7.58, 29.58], [-5.37, -1.1, 40.8], [-3.52, -11.39, 38.52], [-3.7, -9.84, 36.27], [-5.64, -1.18, 34.02], [-3.76, -11.49, 31.74], [-4.47, -0.45, 29.41]], "relaxed_positions_A": [[-6.11, -2.72, 7.2], [-6.11, -10.89, 7.92], [-0.0, -6.37, 8.03], [-0.0, -1.63, 8.55], [-6.11, -4.82, 8.81], [-0.01, -10.27, 9.55], [-0.0, -7.94, 10.22], [0.0, -1.55, 10.96], [-6.11, -4.72, 11.23], [-6.11, -0.01, 11.73], [-6.11, -7.31, 11.85], [0.0, -3.64, 12.58], [-6.11, -10.0, 14.74], [0.0, -6.33, 15.47], [-6.11, -1.79, 15.59], [0.0, -8.92, 16.08], [0.0, -0.24, 16.36], [-6.11, -5.72, 17.1], [-6.11, -3.38, 17.76], [0.0, -8.85, 18.5], [0.0, -0.17, 18.78], [-6.11, -7.3, 19.27], [0.0, -2.76, 19.39], [0.0, -10.94, 20.12], [0.0, -5.45, 22.28], [-6.11, -1.78, 23.01], [-6.11, -9.17, 23.04], [-6.1, -4.38, 23.61], [0.03, -7.6, 23.85], [-0.01, -1.16, 24.62], [-6.13, -10.69, 25.29], [-6.09, -4.14, 26.02], [0.07, -7.63, 26.29], [-0.02, -2.69, 26.89], [0.05, -10.19, 27.11], [-6.04, -6.36, 27.46], [-2.04, -2.72, 7.2], [-2.04, -10.89, 7.92], [-4.07, -6.37, 8.03], [-4.07, -1.63, 8.55], [-2.04, -4.82, 8.81], [-4.08, -10.27, 9.55], [-4.07, -7.94, 10.22], [-4.07, -1.55, 10.96], [-2.04, -4.72, 11.23], [-2.04, -0.01, 11.73], [-2.04, -7.31, 11.85], [-4.07, -3.64, 12.58], [-2.04, -10.0, 14.74], [-4.07, -6.33, 15.47], [-2.04, -1.79, 15.59], [-4.07, -8.92, 16.08], [-4.07, -0.24, 16.36], [-2.04, -5.72, 17.1], [-2.04, -3.38, 17.76], [-4.07, -8.85, 18.5], [-4.07, -0.17, 18.78], [-2.04, -7.3, 19.27], [-4.07, -2.76, 19.39], [-4.07, -10.94, 20.12], [-4.07, -5.45, 22.28], [-2.04, -1.78, 23.01], [-2.0, -9.16, 23.08], [-2.04, -4.38, 23.62], [-4.07, -7.63, 23.75], [-4.07, -1.17, 24.65], [-1.97, -10.69, 25.33], [-2.1, -4.14, 26.03], [-4.06, -7.58, 26.16], [-4.11, -2.63, 27.02], [-4.06, -10.13, 26.94], [-2.02, -6.42, 27.39], [-5.08, -5.83, 40.84], [-5.26, -4.27, 38.56], [-5.45, -2.72, 36.32], [-5.36, -5.92, 34.08], [-5.54, -4.36, 31.8], [-4.23, -5.18, 29.52], [-6.57, -3.46, 40.84], [-6.76, -1.91, 38.56], [-6.94, -0.35, 36.32], [-6.86, -3.55, 34.05], [-7.02, -2.0, 31.76], [-5.71, -2.8, 29.42], [-4.8, -10.56, 40.84], [-4.99, -9.01, 38.56], [-5.17, -7.46, 36.32], [-5.08, -10.68, 34.04], [-5.25, -9.14, 31.79], [-3.94, -9.96, 29.51], [-6.3, -8.2, 40.84], [-6.49, -6.64, 38.56], [-6.67, -5.09, 36.32], [-6.57, -8.3, 34.06], [-6.77, -6.74, 31.84], [-5.42, -7.61, 29.63], [0.35, -5.83, 40.84], [0.16, -4.27, 38.56], [-0.02, -2.72, 36.32], [0.07, -5.92, 34.07], [-0.13, -4.35, 31.8], [-6.97, -5.14, 29.58], [-1.14, -3.46, 40.84], [-1.33, -1.91, 38.56], [-1.51, -0.35, 36.32], [-1.43, -3.54, 34.05], [-1.61, -1.99, 31.75], [-0.28, -2.78, 29.48], [0.08, -1.09, 40.84], [1.93, -11.38, 38.56], [-6.4, -9.83, 36.32], [-0.2, -1.19, 34.04], [1.67, -11.49, 31.74], [-7.2, -0.45, 29.42], [0.62, -10.56, 40.84], [0.43, -9.01, 38.56], [0.25, -7.46, 36.32], [0.35, -10.67, 34.03], [0.18, -9.13, 31.77], [1.48, -9.94, 29.41], [-0.87, -8.2, 40.84], [-1.06, -6.64, 38.56], [-1.24, -5.09, 36.32], [-1.14, -8.3, 34.06], [-1.32, -6.75, 31.84], [-0.0, -7.56, 29.48], [-2.36, -5.83, 40.84], [-2.55, -4.27, 38.56], [-2.73, -2.72, 36.32], [-2.64, -5.92, 34.08], [-2.85, -4.36, 31.81], [-1.51, -5.14, 29.59], [-3.85, -3.46, 40.84], [-4.04, -1.91, 38.56], [-4.22, -0.35, 36.32], [-4.14, -3.55, 34.06], [-4.32, -2.0, 31.78], [-3.01, -2.8, 29.47], [-2.63, -1.09, 40.84], [-0.79, -11.38, 38.56], [-0.97, -9.83, 36.32], [-2.91, -1.19, 34.05], [-1.05, -11.49, 31.75], [-1.78, -0.44, 29.41], [-2.09, -10.56, 40.84], [-2.28, -9.01, 38.56], [-2.46, -7.46, 36.32], [-2.36, -10.68, 34.04], [-2.54, -9.13, 31.78], [-1.23, -9.93, 29.45], [-3.58, -8.2, 40.84], [-3.77, -6.64, 38.56], [-3.95, -5.09, 36.32], [-3.85, -8.3, 34.06], [-4.04, -6.74, 31.85], [-2.71, -7.6, 29.59], [-5.35, -1.09, 40.84], [-3.5, -11.38, 38.56], [-3.68, -9.83, 36.32], [-5.63, -1.19, 34.05], [-3.76, -11.5, 31.77], [-4.49, -0.46, 29.45]], "largest_force_eV_per_A": 0.045}, "run_times": ["structure search with the learned potential PET-MAD and D3 (162 atoms): 299 s on 16 vCPUs (AMD EPYC).", "r²SCAN+rVV10 potentials and edges of a bulk crystal in our DFT code (12 atoms): 12 s on 16 vCPUs (Intel Xeon).", "HSE06 band edges of a bulk crystal in our DFT code (12 atoms): 23 s on 16 vCPUs (Intel Xeon).", "r²SCAN+rVV10 relaxation of a slab in our DFT code, 3 runs (72 to 162 atoms): 46 to 349 s each on 16 vCPUs (AMD EPYC).", "r²SCAN+rVV10 single point of a slab in our DFT code (162 atoms): 357 s on 60 vCPUs (Intel Xeon).", "r²SCAN+rVV10 single point of a slab in our DFT code, 2 runs (72 to 90 atoms): 126 to 192 s each on 16 vCPUs (AMD EPYC, Intel Xeon)."]}